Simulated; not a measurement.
{"material": "Fm-3m Na₂O(111) on R-3m RbLaSe₂(0001)", "family": "junctions of semiconductors and insulators", "design": {"substrate": "RbLaSe2", "film": "Na2O", "fit": 1}, "method": "One abrupt interface between two stoichiometric slabs in vacuum, at 0 K, with the film strained to the substrate. Indices are on the axes of each space group's standard setting. Each crystal was relaxed beforehand in r²SCAN+rVV10 in VASP. The learned potential PET-MAD ranked its faces and endings, and with D3 chose the arrangement, and but for magnetic metals and some other magnets set the film's thinning and inner displacements and each slab's far face, which DFT holds as they are. r²SCAN+rVV10 in our DFT code (PAW, 480 eV, dipole correction) relaxed up to 6 Å on each side of the interface, and the same atoms of each slab alone, for up to three pairs of endings. The values are those of the pair with the highest work of separation less the cost of its two cuts, which is the potential's less what the bare slabs gain in DFT. Band edges are those of the unstrained bulk crystals in HSE06, plus any spin–orbit shift from r²SCAN in VASP, lined up by the atoms' potentials in each slab's middle, and followed to the interface along any field there.", "check_against_measurements": {"summary": "The valence offsets were compared with published measurements on 103 pairs, whatever face was measured, and the conduction offsets on 40, many of them derived from measured gaps. They were 0.91 and 0.93 eV off (root mean square). Half of the valence offsets were within 0.38 eV, but 19 missed by over 1 eV, and the worst by 3.9 eV. Sorted afterwards, those with a face that is said to be made neutral by a partly filled plane, or with a warning of a field, did no better than predicting no change, and those with a gap of over 6 eV were about 1.2 eV off. The work and the dipole are unchecked. About a fifth of the library was added after this comparison: most of its magnets, ordered alloys and semimetals, every crystal of over 24 atoms, and those with Pr, Nd or a noble gas.", "properties": {"valence offset": {"bar": "missed, with a mean error in a change of 0.92 eV, against a bar of 0.35 and 1.76 for predicting no change", "least_change_taken_as_resolved": "0.95 eV"}, "conduction offset": {"bar": "missed, with a mean error in a change of 0.70 eV, against a bar of 0.35 and 1.42 for predicting no change", "least_change_taken_as_resolved": "0.95 eV"}}}, "known_limit": "Our DFT code often warns that a k-mesh, which is shifted off Γ, lacks the crystal's symmetry. For 107 bulk crystals with that warning, the HSE06 gaps were within 0.1 eV of VASP's. Its effect on the slabs is untested.", "warnings": ["Nothing tests how far the two crystals would react in time, or whether this interface could be grown. Other faces, endings or oxygen contents can give very different values."], "caution": "Some of these results are doubtful; see the notes after them.", "substrate": {"formula": "RbLaSe2", "space_group": "R-3m", "lattice_lengths_A": [4.443, 4.443, 23.658], "face": "(0001)", "cells_in_the_ending": 2, "outer_planes_before_relaxing": "Rb, Se₂ at 2.3 Å", "on_the_relaxed_bare_face": "each element's outermost atom lies at a depth of 0.0 Å for Rb, 2.0 Å for Se and 3.6 Å for La", "hse06_gap_eV": 2.87, "r2scan_rvv10_gap_without_spin_orbit_coupling_eV": 2.58, "spin_orbit_coupling_included": true, "bare_ionisation_energy_eV": 2.55, "bare_electron_affinity_eV": -0.32}, "film": {"formula": "Na2O", "space_group": "Fm-3m", "lattice_lengths_A": [5.461, 5.461, 5.461], "face": "(111)", "cells_in_the_ending": 1, "outer_planes_before_relaxing": "Na, O at 0.8 Å, Na at 1.6 Å", "on_the_relaxed_bare_face": "each element's outermost atom lies at a depth of 0.0 Å for Na and 0.8 Å for O", "note": "The lattice lengths are the unstrained crystal's, and the bare levels the strained film's.", "hse06_gap_eV": 3.59, "r2scan_rvv10_gap_without_spin_orbit_coupling_eV": 2.64, "spin_orbit_coupling_included": false, "bare_ionisation_energy_eV": 3.9, "bare_electron_affinity_eV": 0.3}, "fit": "8 cells of Na₂O(111) on 6 of RbLaSe₂(0001), with [10-1] along [1-100], in 102.6 Å² and 216 atoms; the film is strained by −0.4% and −0.4% in the plane and +0.4% along its normal", "values": {"valence_offset_eV": -0.29, "conduction_offset_eV": 0.43, "work_of_separation_J_per_m2": 0.19, "shortest_distance_across_A": 2.61, "interface_dipole_eV": 1.06, "alignment": "straddling (type I), with the lower conduction edge in RbLaSe₂ and the higher valence edge in RbLaSe₂"}, "standard_errors": {}, "definitions": {"valence_offset_eV": "The film's valence edge less the substrate's.", "conduction_offset_eV": "The film's conduction edge less the substrate's.", "work_of_separation_J_per_m2": "The energy to part the interface into two relaxed slabs, with the film still strained.", "shortest_distance_across_A": "The shortest distance between an atom of the substrate and one of the film.", "interface_dipole_eV": "How far joining raises the film's levels against the substrate's, from where a common vacuum level puts them."}, "search": ["the learned potential PET-MAD, with D3's dispersion, relaxed 32 placings, and has a work of separation of 0.35 J/m² for this one", "RbLaSe₂(0001) is made neutral by a partly filled outer plane, and ends, before relaxing and in 2 cells of its face, in Rb, Se₂ at 2.3 Å", "Na₂O ends, before relaxing and in one cell of its face, in Na, O at 0.8 Å, Na at 1.6 Å"], "other_endings": [], "bonding": "shortest distance across 2.61 Å (O–Rb, the film's atom first); contacts within 1.17 times their covalent radii and 0.7 Å of both atoms' shortest: O–Rb 5.8 per nm² at 2.61–3.25 Å, Na–Rb 7.8 per nm² at 2.71–3.18 Å, Na–Se 2.9 per nm² at 3.10–3.28 Å", "structure": {"cell_A": [[-6.664, -3.848, 0.0], [6.664, -11.543, 0.0], [0.0, 0.0, 56.0]], "symbols": "Rb Se Se La La Se Se Rb Rb Se Se La La Se Se Rb Rb Se Se La La Se Se Rb Rb Se Se La La Se Se Rb Rb Se Se La La Se Se Rb Rb Se Se La La Se Se Rb Rb Se Se La La Se Se Rb Rb Se Se La La Se Se Rb Rb Se Se La La Se Se Rb Na O Na Na O Na Na O Na Na O Na Na O Na Na O Na Na O Na Na O Na Na O Na Na O Na Na O Na Na O Na Na O Na Na O Na Na O Na Na O Na Na O Na Na O Na Na O Na Na O Na Na O Na Na O Na Na O Na Na O Na Na O Na Na O Na Na O Na Na O Na Na O Na Na O Na Na O Na Na O Na Na O Na Na O Na Na O Na Na O Na Na O Na Na O Na Na O Na Na O Na Na O Na Na O Na Na O Na Na O Na Na O Na Na O Na Na O Na Na O Na", "substrate_atoms": 72, "positions_from_the_learned_potential_A": [[-0.03, -7.72, 7.08], [-2.22, -8.98, 9.12], [-0.01, -5.13, 9.08], [2.24, -6.4, 10.68], [-2.25, -6.43, 10.72], [-0.0, -7.7, 12.31], [2.22, -3.85, 12.31], [-0.0, -5.13, 14.64], [-2.22, -8.98, 14.64], [-2.22, -6.41, 16.97], [2.22, -6.41, 16.97], [2.22, -3.85, 18.59], [-0.0, -7.7, 18.59], [-0.0, -5.13, 20.2], [-2.22, -8.98, 20.2], [2.22, -6.41, 22.53], [-2.22, -6.41, 22.53], [0.01, -7.68, 24.9], [2.22, -3.88, 24.83], [-2.24, -8.96, 26.5], [0.03, -5.11, 26.5], [2.28, -6.37, 28.11], [-2.27, -6.36, 28.09], [0.02, -7.64, 30.13], [-2.25, -3.87, 7.08], [-4.44, -5.13, 9.12], [4.43, -12.83, 9.08], [0.02, -2.55, 10.68], [2.2, -14.12, 10.72], [-2.22, -3.85, 12.31], [-0.0, -0.0, 12.31], [-2.22, -1.28, 14.64], [-4.44, -5.13, 14.64], [-4.44, -2.57, 16.97], [-0.0, -2.57, 16.97], [-0.0, -0.0, 18.59], [-2.22, -3.85, 18.59], [-2.22, -1.28, 20.2], [-4.44, -5.13, 20.2], [-0.0, -2.57, 22.53], [-4.44, -2.57, 22.53], [-2.19, -3.85, 24.83], [6.64, -11.54, 24.78], [-4.45, -5.16, 26.38], [4.46, -12.81, 26.4], [0.05, -2.52, 28.07], [-4.51, -2.63, 27.86], [-2.32, -3.61, 29.95], [2.19, -11.56, 7.08], [0.0, -12.82, 9.12], [2.21, -8.98, 9.08], [4.46, -10.25, 10.68], [-0.02, -10.27, 10.72], [2.22, -11.54, 12.31], [4.44, -7.7, 12.31], [2.22, -8.98, 14.64], [-0.0, -12.83, 14.64], [-0.0, -10.26, 16.97], [4.44, -10.26, 16.97], [4.44, -7.7, 18.59], [2.22, -11.54, 18.59], [2.22, -8.98, 20.2], [-0.0, -12.83, 20.2], [4.44, -10.26, 22.53], [-0.0, -10.26, 22.53], [2.21, -11.5, 24.85], [4.41, -7.67, 24.84], [-0.05, -12.83, 26.4], [2.24, -8.95, 26.5], [4.48, -10.24, 28.09], [-0.05, -10.3, 28.08], [2.22, -11.77, 29.86], [-4.24, -3.78, 48.92], [-6.46, -3.77, 48.09], [1.32, -13.39, 47.28], [-6.46, -3.78, 45.7], [1.31, -13.4, 44.92], [-4.24, -3.78, 44.13], [1.31, -13.4, 42.55], [-4.24, -3.78, 41.76], [-6.46, -3.78, 40.97], [-4.24, -3.78, 39.39], [-6.46, -3.78, 38.59], [1.31, -13.4, 37.8], [-6.44, -3.77, 36.23], [1.33, -13.38, 35.4], [-4.25, -3.74, 34.58], [1.17, -13.28, 32.94], [-4.18, -3.79, 32.19], [-6.42, -3.86, 30.97], [2.43, -11.47, 48.92], [0.2, -11.47, 48.09], [1.32, -9.55, 47.28], [0.2, -11.47, 45.7], [1.31, -9.55, 44.92], [2.42, -11.47, 44.13], [1.31, -9.55, 42.55], [2.42, -11.47, 41.76], [0.2, -11.47, 40.97], [2.42, -11.47, 39.39], [0.2, -11.47, 38.59], [1.31, -9.55, 37.8], [0.23, -11.48, 36.24], [1.28, -9.56, 35.41], [2.53, -11.5, 34.68], [1.29, -9.88, 33.0], [2.66, -11.47, 32.4], [-0.68, -11.37, 30.91], [-0.91, -1.85, 48.92], [-3.13, -1.85, 48.09], [4.65, -11.47, 47.28], [-3.13, -1.85, 45.7], [4.65, -11.47, 44.92], [-0.91, -1.85, 44.13], [4.64, -11.47, 42.55], [-0.91, -1.85, 41.76], [-3.13, -1.85, 40.97], [-0.91, -1.85, 39.39], [-3.13, -1.85, 38.59], [4.64, -11.47, 37.8], [-3.11, -1.87, 36.23], [4.7, -11.47, 35.44], [-0.88, -1.86, 34.63], [4.88, -11.34, 33.04], [-0.84, -1.92, 32.24], [-3.04, -1.85, 32.15], [-0.91, -13.4, 48.92], [3.54, -9.55, 48.09], [-2.02, -11.47, 47.28], [3.53, -9.55, 45.7], [-2.02, -11.47, 44.92], [-0.91, -13.4, 44.13], [-2.02, -11.47, 42.55], [-0.91, -13.4, 41.76], [3.53, -9.55, 40.97], [-0.91, -13.4, 39.39], [3.53, -9.55, 38.59], [-2.02, -11.47, 37.8], [3.55, -9.56, 36.24], [-2.03, -11.48, 35.48], [-0.9, -13.34, 34.67], [-2.1, -11.4, 33.15], [-0.94, -13.24, 32.22], [3.58, -9.44, 31.44], [-0.91, -9.55, 48.92], [-3.13, -9.55, 48.09], [-2.02, -7.62, 47.28], [-3.13, -9.55, 45.7], [-2.02, -7.62, 44.92], [-0.91, -9.55, 44.13], [-2.02, -7.62, 42.55], [-0.91, -9.55, 41.76], [-3.13, -9.55, 40.97], [-0.91, -9.55, 39.39], [-3.13, -9.55, 38.59], [-2.02, -7.62, 37.8], [-3.16, -9.56, 36.24], [-2.03, -7.65, 35.42], [-0.94, -9.61, 34.73], [-2.24, -7.76, 33.09], [-0.99, -9.55, 32.32], [3.29, -5.74, 31.16], [-0.91, -5.7, 48.92], [-3.13, -5.7, 48.09], [-2.02, -3.77, 47.28], [-3.13, -5.7, 45.7], [-2.02, -3.78, 44.92], [-0.91, -5.7, 44.13], [-2.02, -3.78, 42.55], [-0.91, -5.7, 41.76], [-3.13, -5.7, 40.97], [-0.91, -5.7, 39.39], [-3.13, -5.7, 38.59], [-2.02, -3.78, 37.8], [-3.15, -5.68, 36.24], [-2.02, -3.78, 35.42], [-0.95, -5.73, 34.71], [-1.88, -3.95, 33.09], [-0.93, -5.82, 32.31], [-3.15, -5.99, 31.32], [2.43, -7.62, 48.92], [0.2, -7.62, 48.09], [1.32, -5.7, 47.28], [0.2, -7.62, 45.7], [1.31, -5.7, 44.92], [2.42, -7.62, 44.13], [1.31, -5.7, 42.55], [2.42, -7.62, 41.76], [0.2, -7.62, 40.97], [2.42, -7.62, 39.39], [0.2, -7.62, 38.59], [1.31, -5.7, 37.8], [0.2, -7.64, 36.26], [1.28, -5.72, 35.43], [2.43, -7.67, 34.69], [1.34, -5.56, 33.08], [2.37, -7.63, 32.36], [0.2, -7.69, 32.84], [-4.24, -7.62, 48.92], [0.2, -3.77, 48.09], [-5.35, -5.7, 47.28], [0.2, -3.78, 45.7], [-5.35, -5.7, 44.92], [-4.24, -7.62, 44.13], [-5.35, -5.7, 42.55], [-4.24, -7.62, 41.76], [0.2, -3.78, 40.97], [-4.24, -7.62, 39.39], [0.2, -3.78, 38.59], [-5.35, -5.7, 37.8], [0.18, -3.77, 36.24], [-5.35, -5.69, 35.43], [-4.3, -7.58, 34.69], [-5.35, -5.64, 33.02], [-4.29, -7.63, 32.29], [0.43, -3.66, 31.2]], "relaxed_positions_A": [[-0.03, -7.72, 7.08], [-2.22, -8.98, 9.12], [-0.01, -5.13, 9.08], [2.24, -6.4, 10.68], [-2.25, -6.43, 10.72], [0.0, -7.7, 12.31], [2.22, -3.85, 12.31], [0.0, -5.13, 14.64], [-2.22, -8.98, 14.64], [-2.22, -6.41, 16.97], [2.22, -6.41, 16.97], [2.22, -3.85, 18.59], [0.0, -7.7, 18.59], [0.0, -5.13, 20.2], [-2.22, -8.98, 20.2], [2.22, -6.41, 22.53], [-2.22, -6.41, 22.53], [0.0, -7.68, 24.9], [2.22, -3.88, 24.82], [-2.24, -8.96, 26.49], [0.02, -5.11, 26.49], [2.27, -6.37, 28.12], [-2.27, -6.37, 28.09], [0.01, -7.64, 30.14], [-2.25, -3.87, 7.08], [-4.44, -5.13, 9.12], [4.43, -12.83, 9.08], [0.02, -2.55, 10.68], [2.2, -14.12, 10.72], [-2.22, -3.85, 12.31], [0.0, 0.0, 12.31], [-2.22, -1.28, 14.64], [-4.44, -5.13, 14.64], [-4.44, -2.57, 16.97], [0.0, -2.57, 16.97], [0.0, 0.0, 18.59], [-2.22, -3.85, 18.59], [-2.22, -1.28, 20.2], [-4.44, -5.13, 20.2], [0.0, -2.57, 22.53], [-4.44, -2.57, 22.53], [-2.19, -3.85, 24.84], [6.65, -11.54, 24.79], [-4.45, -5.16, 26.39], [4.47, -12.8, 26.4], [0.04, -2.52, 28.08], [-4.5, -2.62, 27.89], [-2.32, -3.64, 29.96], [2.19, -11.56, 7.08], [0.0, -12.82, 9.12], [2.21, -8.98, 9.08], [4.46, -10.25, 10.68], [-0.02, -10.27, 10.72], [2.22, -11.54, 12.31], [4.44, -7.7, 12.31], [2.22, -8.98, 14.64], [0.0, -12.83, 14.64], [0.0, -10.26, 16.97], [4.44, -10.26, 16.97], [4.44, -7.7, 18.59], [2.22, -11.54, 18.59], [2.22, -8.98, 20.2], [0.0, -12.83, 20.2], [4.44, -10.26, 22.53], [0.0, -10.26, 22.53], [2.22, -11.5, 24.86], [4.41, -7.67, 24.84], [-0.05, -12.82, 26.4], [2.24, -8.94, 26.5], [4.48, -10.24, 28.09], [-0.05, -10.28, 28.08], [2.21, -11.72, 29.86], [-4.24, -3.78, 48.97], [-6.46, -3.78, 48.15], [1.32, -13.4, 47.34], [-6.46, -3.78, 45.76], [1.32, -13.4, 44.98], [-4.24, -3.78, 44.19], [1.31, -13.4, 42.61], [-4.24, -3.78, 41.81], [-6.46, -3.78, 41.02], [-4.24, -3.78, 39.44], [-6.46, -3.78, 38.65], [1.31, -13.4, 37.86], [-6.44, -3.77, 36.25], [1.33, -13.39, 35.45], [-4.24, -3.74, 34.59], [1.18, -13.29, 32.93], [-4.16, -3.79, 32.21], [-6.4, -3.87, 30.96], [2.43, -11.48, 48.97], [0.21, -11.48, 48.15], [1.32, -9.55, 47.34], [0.2, -11.48, 45.76], [1.32, -9.56, 44.98], [2.42, -11.48, 44.19], [1.31, -9.56, 42.61], [2.42, -11.48, 41.81], [0.2, -11.48, 41.02], [2.42, -11.48, 39.44], [0.2, -11.48, 38.65], [1.31, -9.56, 37.86], [0.23, -11.49, 36.27], [1.28, -9.56, 35.45], [2.53, -11.5, 34.69], [1.28, -9.9, 33.0], [2.66, -11.47, 32.41], [-0.69, -11.37, 30.91], [-0.91, -1.86, 48.97], [-3.13, -1.86, 48.15], [4.65, -11.48, 47.34], [-3.13, -1.86, 45.76], [4.65, -11.48, 44.98], [-0.91, -1.86, 44.19], [4.64, -11.48, 42.61], [-0.91, -1.86, 41.81], [-3.13, -1.86, 41.02], [-0.91, -1.86, 39.44], [-3.13, -1.86, 38.65], [4.64, -11.48, 37.86], [-3.11, -1.87, 36.25], [4.7, -11.47, 35.48], [-0.88, -1.86, 34.64], [4.88, -11.35, 33.02], [-0.83, -1.92, 32.26], [-3.03, -1.85, 32.07], [-0.91, -13.4, 48.97], [3.54, -9.55, 48.15], [-2.02, -11.48, 47.34], [3.53, -9.56, 45.76], [-2.02, -11.48, 44.98], [-0.91, -13.4, 44.19], [-2.02, -11.48, 42.61], [-0.91, -13.4, 41.81], [3.53, -9.56, 41.02], [-0.91, -13.4, 39.44], [3.53, -9.56, 38.65], [-2.02, -11.48, 37.86], [3.54, -9.57, 36.26], [-2.04, -11.48, 35.53], [-0.9, -13.34, 34.67], [-2.1, -11.4, 33.16], [-0.94, -13.23, 32.25], [3.58, -9.43, 31.45], [-0.91, -9.55, 48.97], [-3.13, -9.55, 48.15], [-2.02, -7.63, 47.34], [-3.13, -9.56, 45.76], [-2.02, -7.63, 44.98], [-0.91, -9.56, 44.19], [-2.02, -7.63, 42.61], [-0.91, -9.56, 41.81], [-3.13, -9.56, 41.02], [-0.91, -9.56, 39.44], [-3.13, -9.56, 38.65], [-2.02, -7.63, 37.86], [-3.17, -9.56, 36.26], [-2.03, -7.65, 35.47], [-0.94, -9.61, 34.74], [-2.24, -7.77, 33.09], [-0.98, -9.56, 32.35], [3.27, -5.75, 31.14], [-0.91, -5.71, 48.97], [-3.13, -5.71, 48.15], [-2.02, -3.78, 47.34], [-3.13, -5.71, 45.76], [-2.02, -3.78, 44.98], [-0.91, -5.71, 44.19], [-2.02, -3.78, 42.61], [-0.91, -5.71, 41.81], [-3.13, -5.71, 41.02], [-0.91, -5.71, 39.44], [-3.13, -5.71, 38.65], [-2.02, -3.78, 37.86], [-3.16, -5.68, 36.26], [-2.02, -3.78, 35.46], [-0.96, -5.73, 34.72], [-1.88, -3.94, 33.09], [-0.95, -5.84, 32.34], [-3.14, -6.0, 31.32], [2.43, -7.63, 48.97], [0.21, -7.63, 48.15], [1.32, -5.71, 47.34], [0.2, -7.63, 45.76], [1.32, -5.71, 44.98], [2.42, -7.63, 44.19], [1.31, -5.71, 42.61], [2.42, -7.63, 41.81], [0.2, -7.63, 41.02], [2.42, -7.63, 39.44], [0.2, -7.63, 38.65], [1.31, -5.71, 37.86], [0.19, -7.64, 36.28], [1.27, -5.72, 35.46], [2.43, -7.68, 34.69], [1.31, -5.55, 33.06], [2.37, -7.64, 32.38], [0.2, -7.71, 32.84], [-4.24, -7.63, 48.97], [0.21, -3.78, 48.15], [-5.35, -5.71, 47.34], [0.2, -3.78, 45.76], [-5.35, -5.71, 44.98], [-4.24, -7.63, 44.19], [-5.35, -5.71, 42.61], [-4.24, -7.63, 41.81], [0.2, -3.78, 41.02], [-4.24, -7.63, 39.44], [0.2, -3.78, 38.65], [-5.35, -5.71, 37.86], [0.18, -3.77, 36.26], [-5.35, -5.69, 35.47], [-4.3, -7.59, 34.69], [-5.34, -5.63, 33.02], [-4.3, -7.63, 32.3], [0.45, -3.6, 31.15]], "largest_force_eV_per_A": 0.071}, "notes_on_the_results": {"warnings": ["RbLaSe₂'s bare levels, and so the dipole, are those of its partly filled plane, and may be far from a real surface's. So may the line-up, where the crystals hardly bond.", "The joined cell has rearranged, moving an atom of Na in Na₂O by 1.3 Å, and another search could end elsewhere."]}, "run_times": ["structure search with the learned potential PET-MAD and D3 (216 atoms): 396 s on 16 vCPUs (Intel Xeon).", "r²SCAN+rVV10 potentials and edges of a bulk crystal in our DFT code, 2 runs (3 to 4 atoms): 5 to 9 s each on 16 vCPUs (AMD EPYC).", "HSE06 band edges of a bulk crystal in our DFT code, 2 runs (3 to 4 atoms): 6 to 10 s each on 16 vCPUs (AMD EPYC, Intel Xeon).", "r²SCAN+rVV10 relaxation of a slab in our DFT code, 3 runs (72 to 216 atoms): 75 to 825 s each on 16 vCPUs (Intel Xeon).", "r²SCAN+rVV10 single point of a slab in our DFT code, 3 runs (72 to 216 atoms): 70 to 2,472 s each on 16 vCPUs (AMD EPYC, Intel Xeon)."]}